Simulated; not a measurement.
{"material": "I-4 Ni₃P(110) on F-43m BeS(110)", "family": "metals on semiconductors and insulators", "design": {"substrate": "BeS", "film": "Ni3P", "fit": 1}, "method": "One abrupt interface between two stoichiometric slabs in vacuum, at 0 K, with the film strained to the substrate. Indices are on the axes of each space group's standard setting. Each crystal was relaxed beforehand in r²SCAN+rVV10 in VASP. The learned potential PET-MAD ranked its faces and endings, and with D3 chose the arrangement, and but for magnetic metals and some other magnets set the film's thinning and inner displacements and each slab's far face, which DFT holds as they are. r²SCAN+rVV10 in our DFT code (PAW, 480 eV, dipole correction) relaxed up to 6 Å on each side of the interface, and the same atoms of each slab alone, for up to three pairs of endings. The values are those of the pair with the highest work of separation less the cost of its two cuts, which is the potential's less what the bare slabs gain in DFT. Band edges are those of the unstrained bulk crystals in HSE06, plus any spin–orbit shift from r²SCAN in VASP, lined up by the atoms' potentials in each slab's middle, and followed to the interface along any field there.", "check_against_measurements": {"summary": "The barriers were compared with published measurements on 249 pairs, whatever face was measured and with a pair's two barriers related by its measured gap, and were 0.45 eV off for electrons and 0.53 for holes (root mean square), with the largest misses on wide gaps. Their differences between two substrates under one metal beat predicting none, though for electrons only narrowly without the gaps of over 5 eV, but those between two metals on one substrate didn't: they were 0.44 eV off against 0.38, though 70% of those measured at 0.2 eV or more had the right sign. The works were compared with those of 62 pairs, mostly from liquid drops on ceramics or glass and then raised by 28% (the median by which the solid metals' calculated surface energies exceed their liquids' measured surface tensions), and were 0.76 J/m² too high on average, most of all on nitrides, SiC and diamond, and their differences were worse than predicting none (1.04 against 0.54 J/m²). The dipole is unchecked. Where two metals' barriers were calculated to differ by 0.65 eV or more, the measured difference was typically a third of that, so a ranking of metals is the calculation's, and may not hold in real contacts. The 25 electron barriers that were calculated at 0.6 eV or less, with 1.5 eV or more for holes, were 0.5 eV too low on average. About a fifth of the library was added after this comparison: most of its magnets, ordered alloys and semimetals, every crystal of over 24 atoms, and those with Pr, Nd or a noble gas. Eleven electron barriers with those metals, seven of them Cr's, were then 0.77 eV off, or 0.43 without Cr on BN, which was 2.2 eV too low. Three more were stopped unfinished.", "properties": {"electron barrier": {"bar": "missed, with an error in a change of substrate of 0.63 eV, against a bar of 0.40 and 1.31 for predicting no change", "least_change_taken_as_resolved": "0.65 eV"}, "hole barrier": {"bar": "missed, with an error in a change of substrate of 0.80 eV, against a bar of 0.40 and 1.71 for predicting no change", "least_change_taken_as_resolved": "0.8 eV"}}, "failed": {"a barrier's change between two metals on one substrate": "an error of 0.44 eV, against a bar of 0.40 and 0.38 for predicting no change", "work of separation": "an error in a change of 1.04 J/m², against a bar of 0.45 and 0.54 for predicting no change"}}, "known_limit": "Against measurements of liquid metals on crystals with a gap, this method's works of separation did worse than predicting no change. They are those of ideal, clean faces, and can be many times the measured ones, above all on diamond, SiC and nitrides. Our DFT code often warns that a k-mesh, which is shifted off Γ, lacks the crystal's symmetry. For 107 bulk crystals with that warning, the HSE06 gaps were within 0.1 eV of VASP's. Its effect on the slabs is untested.", "warnings": ["Nothing tests how far the two crystals would react in time, or whether this interface could be grown. Other faces, endings or oxygen contents can give very different values."], "substrate": {"formula": "BeS", "space_group": "F-43m", "lattice_lengths_A": [4.865, 4.865, 4.865], "face": "(110)", "cells_in_the_ending": 1, "outer_planes_before_relaxing": "BeS, BeS at 1.7 Å", "on_the_relaxed_bare_face": "each element's outermost atom lies at a depth of 0.0 Å for S and 0.5 Å for Be", "hse06_gap_eV": 4.08, "r2scan_rvv10_gap_without_spin_orbit_coupling_eV": 3.53, "spin_orbit_coupling_included": false, "bare_ionisation_energy_eV": 7.18, "bare_electron_affinity_eV": 3.1}, "film": {"formula": "Ni3P", "space_group": "I-4", "lattice_lengths_A": [8.844, 8.844, 4.317], "face": "(110)", "cells_in_the_ending": 1, "outer_planes_before_relaxing": "Ni₂, NiP at 0.4 Å, P at 1.0 Å, Ni at 1.3 Å", "on_the_relaxed_bare_face": "each element's outermost atom lies at a depth of 0.0 Å for Ni and 0.0 Å for P", "note": "The lattice lengths are the unstrained crystal's, and the bare levels the strained film's.", "bare_work_function_eV": 4.86}, "fit": "4 cells of Ni₃P(110) on 6 of BeS(110), with [001] along [1-1-1], in 100.4 Å² and 260 atoms; the film is strained by −2.4% and −4.7% in the plane and +4.4% along its normal", "values": {"electron_barrier_eV": 1.74, "hole_barrier_eV": 2.34, "work_of_separation_J_per_m2": 0.8, "shortest_distance_across_A": 2.23, "interface_dipole_eV": 0.03}, "standard_errors": {}, "definitions": {"electron_barrier_eV": "The substrate's conduction edge less the Fermi level.", "hole_barrier_eV": "The Fermi level less the substrate's valence edge.", "work_of_separation_J_per_m2": "The energy to part the interface into two relaxed slabs, with the film still strained.", "shortest_distance_across_A": "The shortest distance between an atom of the substrate and one of the film.", "interface_dipole_eV": "How far joining raises the film's levels against the substrate's, from where a common vacuum level puts them."}, "search": ["the learned potential PET-MAD, with D3's dispersion, relaxed 32 placings, and has a work of separation of 0.98 J/m² for this one", "BeS ends, before relaxing and in one cell of its face, in BeS, BeS at 1.7 Å", "Ni₃P ends, before relaxing and in one cell of its face, in Ni₂, NiP at 0.4 Å, P at 1.0 Å, Ni at 1.3 Å"], "other_endings": [], "bonding": "shortest distance across 2.23 Å (Ni–S, the film's atom first); contacts within 1.17 times their covalent radii and 0.7 Å of both atoms' shortest: Ni–S 9.0 per nm² at 2.23–2.44 Å, Ni–Be 9.0 per nm² at 2.31–2.53 Å", "structure": {"cell_A": [[6.88, 4.865, 0.0], [-6.88, 9.729, 0.0], [0.0, 0.0, 44.8]], "symbols": "Be S Be S Be S Be S Be S Be S Be S Be S Be S Be S Be S Be S Be S Be S Be S Be S Be S Be S Be S Be S Be S Be S Be S Be S Be S Be S Be S Be S Be S Be S Be S Be S Be S Be S Be S Be S Be S Be S Be S Be S Be S Be S Be S Be S Be S Be S Be S Be S Be S Be S Be S Be S Be S Be S Be S Be S Be S Be S Be S Be S Be S Be S Be S Be S Be S Be S Ni Ni P Ni P Ni Ni Ni Ni Ni Ni P Ni P Ni Ni Ni Ni P Ni P Ni Ni Ni Ni Ni Ni P Ni P Ni Ni Ni Ni P Ni P Ni Ni Ni Ni Ni Ni P Ni P Ni Ni Ni Ni P Ni P Ni Ni Ni Ni Ni Ni P Ni P Ni Ni Ni Ni P Ni P Ni Ni Ni Ni Ni Ni P Ni P Ni Ni Ni Ni P Ni P Ni Ni Ni Ni Ni Ni P Ni P Ni Ni Ni Ni P Ni P Ni Ni Ni Ni Ni Ni P Ni P Ni Ni Ni Ni P Ni P Ni Ni Ni Ni Ni Ni P Ni P Ni Ni", "substrate_atoms": 132, "positions_from_the_learned_potential_A": [[3.44, 9.39, 7.58], [-1.72, 8.45, 7.09], [-1.72, 7.3, 8.84], [-3.44, 6.08, 8.89], [3.44, 9.73, 10.62], [-1.72, 8.51, 10.59], [-1.72, 7.3, 12.32], [-3.44, 6.08, 12.32], [3.44, 9.73, 14.04], [-1.72, 8.51, 14.04], [-1.72, 7.3, 15.76], [-3.44, 6.08, 15.76], [3.44, 9.73, 17.48], [-1.72, 8.51, 17.48], [-1.72, 7.3, 19.2], [-3.44, 6.08, 19.2], [-3.43, 4.86, 20.86], [-1.71, 8.55, 20.89], [-1.67, 7.32, 22.55], [-3.44, 6.21, 22.51], [3.4, 9.65, 23.88], [-1.71, 8.46, 24.32], [-3.44, 9.39, 7.58], [-1.72, 13.32, 7.09], [-1.72, 12.16, 8.84], [-3.44, 10.95, 8.89], [-3.44, 9.73, 10.62], [-1.72, 13.37, 10.59], [-1.72, 12.16, 12.32], [-3.44, 10.95, 12.32], [-3.44, 9.73, 14.04], [-1.72, 13.38, 14.04], [-1.72, 12.16, 15.76], [-3.44, 10.95, 15.76], [-3.44, 9.73, 17.48], [5.16, 3.65, 17.48], [-1.72, 12.16, 19.2], [-3.44, 10.95, 19.2], [-3.45, 9.74, 20.89], [-1.73, 13.37, 20.91], [-1.72, 12.13, 22.6], [-3.45, 10.95, 22.62], [-3.44, 9.57, 24.13], [-1.71, 13.28, 24.3], [-0.0, 14.26, 7.58], [1.72, 3.59, 7.09], [1.72, 2.43, 8.84], [0.0, 1.22, 8.89], [0.0, 14.59, 10.62], [1.72, 3.64, 10.59], [1.72, 2.43, 12.32], [-0.0, 1.22, 12.32], [0.0, 14.59, 14.04], [1.72, 3.65, 14.04], [1.72, 2.43, 15.76], [0.0, 1.22, 15.76], [-0.0, 14.59, 17.48], [1.72, 3.65, 17.48], [1.72, 2.43, 19.2], [0.0, 1.22, 19.2], [6.85, 4.88, 20.91], [1.71, 3.63, 20.92], [1.67, 2.38, 22.61], [-0.03, 1.18, 22.69], [-0.04, 14.55, 24.44], [1.67, 3.64, 24.25], [-0.0, 4.53, 7.58], [1.72, 8.45, 7.09], [1.72, 7.3, 8.84], [0.0, 6.08, 8.89], [0.0, 4.86, 10.62], [1.72, 8.51, 10.59], [1.72, 7.3, 12.32], [-0.0, 6.08, 12.32], [0.0, 4.86, 14.04], [1.72, 8.51, 14.04], [1.72, 7.3, 15.76], [0.0, 6.08, 15.76], [0.0, 4.86, 17.48], [1.72, 8.51, 17.48], [1.72, 7.3, 19.2], [-0.0, 6.08, 19.2], [0.01, 4.87, 20.9], [1.74, 8.51, 20.93], [1.75, 7.26, 22.62], [0.01, 6.12, 22.64], [-0.03, 4.85, 24.31], [1.79, 8.54, 24.35], [-0.0, 9.39, 7.58], [-5.16, 8.45, 7.09], [-5.16, 7.3, 8.84], [0.0, 10.95, 8.89], [0.0, 9.73, 10.62], [-5.16, 8.51, 10.59], [1.72, 12.16, 12.32], [-0.0, 10.95, 12.32], [0.0, 9.73, 14.04], [-5.16, 8.51, 14.04], [1.72, 12.16, 15.76], [-0.0, 10.95, 15.76], [0.0, 9.73, 17.48], [-5.16, 8.51, 17.48], [1.72, 12.16, 19.2], [-0.0, 10.95, 19.2], [0.02, 9.73, 20.89], [-5.19, 8.55, 20.89], [1.68, 12.17, 22.52], [0.01, 10.94, 22.64], [0.03, 9.63, 24.26], [-5.15, 8.45, 24.3], [3.44, 4.53, 7.58], [-1.72, 3.59, 7.09], [-1.72, 2.43, 8.84], [3.44, 6.08, 8.89], [3.44, 4.86, 10.62], [-1.72, 3.64, 10.59], [-1.72, 2.43, 12.32], [3.44, 6.08, 12.32], [3.44, 4.86, 14.04], [-1.72, 3.65, 14.04], [5.16, 7.3, 15.76], [3.44, 6.08, 15.76], [3.44, 4.86, 17.48], [-1.72, 3.65, 17.48], [5.16, 7.3, 19.2], [3.44, 6.08, 19.2], [3.43, 4.85, 20.9], [-1.71, 3.65, 20.9], [5.14, 7.26, 22.59], [3.44, 6.06, 22.66], [3.45, 4.71, 24.27], [-1.81, 3.77, 24.13], [-3.39, 5.66, 37.71], [-1.25, 4.31, 37.62], [-1.27, 6.39, 37.65], [-0.86, 1.93, 37.27], [4.03, 6.03, 36.85], [3.89, 8.18, 36.46], [2.51, 10.22, 35.47], [-2.0, 5.6, 35.56], [-0.74, 3.71, 35.03], [5.13, 6.4, 34.92], [3.74, 8.46, 34.07], [-1.74, 6.78, 33.75], [-3.7, 5.88, 33.07], [3.81, 6.54, 33.12], [-1.57, 4.87, 32.71], [-1.02, 2.41, 32.72], [-1.62, 6.89, 31.31], [3.95, 8.04, 31.36], [-3.01, 5.24, 30.88], [4.19, 5.68, 30.98], [-1.17, 2.36, 30.33], [-1.22, 4.52, 29.96], [-2.71, 6.53, 29.04], [3.11, 9.24, 28.96], [4.4, 7.36, 28.6], [-0.03, 2.74, 28.5], [-1.5, 4.81, 27.55], [-3.46, 5.59, 27.08], [-2.03, 7.18, 26.35], [-1.4, 2.83, 26.73], [3.66, 8.49, 25.93], [4.1, 6.0, 26.32], [1.77, 2.01, 37.71], [-2.97, 10.39, 37.62], [-2.99, 12.47, 37.65], [-2.58, 8.02, 37.27], [-4.57, 7.24, 36.85], [-4.71, 9.39, 36.46], [0.79, 1.7, 35.47], [-3.72, 11.68, 35.56], [-2.46, 9.79, 35.03], [-3.47, 7.61, 34.92], [-4.86, 9.68, 34.07], [3.42, 3.13, 33.75], [1.46, 2.23, 33.07], [-4.79, 7.76, 33.12], [-3.29, 10.96, 32.71], [-2.74, 8.49, 32.72], [3.54, 3.26, 31.32], [-4.66, 9.23, 31.36], [2.16, 1.58, 30.92], [-4.43, 6.88, 30.92], [-2.87, 8.43, 30.36], [-2.94, 10.59, 29.97], [2.45, 2.87, 29.1], [-5.51, 10.42, 29.02], [-4.26, 8.51, 28.72], [-1.77, 8.79, 28.51], [-3.18, 10.91, 27.55], [1.7, 1.9, 27.2], [3.14, 3.56, 26.67], [-3.23, 8.88, 26.9], [-4.97, 9.79, 26.09], [-4.61, 7.23, 26.15], [0.05, 8.09, 37.71], [2.19, 6.74, 37.62], [2.17, 8.82, 37.65], [2.58, 4.37, 37.27], [0.59, 3.6, 36.85], [0.45, 5.75, 36.46], [-0.93, 7.78, 35.47], [1.44, 8.03, 35.56], [2.7, 6.14, 35.03], [1.69, 3.97, 34.92], [0.3, 6.03, 34.07], [1.7, 9.21, 33.75], [-0.26, 8.31, 33.07], [0.37, 4.11, 33.12], [1.87, 7.31, 32.71], [2.42, 4.84, 32.72], [1.81, 9.35, 31.3], [0.5, 5.59, 31.37], [0.44, 7.66, 30.92], [0.75, 3.24, 30.96], [2.26, 4.79, 30.34], [2.22, 6.96, 29.98], [0.73, 8.96, 29.08], [-0.33, 6.75, 29.05], [0.98, 4.89, 28.59], [3.41, 5.19, 28.56], [2.06, 7.37, 27.59], [-0.05, 8.01, 27.25], [1.41, 9.54, 26.44], [2.08, 5.43, 26.72], [0.13, 6.05, 26.45], [0.67, 3.62, 26.29], [5.21, 4.44, 37.71], [0.47, 12.82, 37.62], [-6.43, 10.03, 37.65], [0.86, 10.45, 37.27], [-1.13, 9.68, 36.85], [-1.27, 11.83, 36.46], [4.23, 4.13, 35.47], [-0.28, 14.11, 35.56], [0.98, 12.22, 35.03], [-0.03, 10.05, 34.92], [-1.42, 12.11, 34.07], [-0.02, 0.7, 33.75], [4.9, 4.66, 33.07], [-1.35, 10.19, 33.12], [0.15, 13.39, 32.71], [0.7, 10.92, 32.72], [0.11, 0.83, 31.33], [-1.21, 11.66, 31.35], [5.59, 4.01, 30.94], [-0.95, 9.32, 30.95], [0.53, 10.87, 30.24], [0.47, 13.02, 29.97], [5.88, 5.32, 29.13], [-2.05, 12.84, 29.04], [-0.78, 10.98, 28.49], [1.67, 11.22, 28.37], [0.31, 13.33, 27.58], [5.17, 4.37, 27.28], [-0.26, 1.03, 26.6], [0.26, 11.36, 26.59], [-1.62, 12.21, 26.24], [-1.16, 9.67, 26.25]], "relaxed_positions_A": [[3.44, 9.39, 7.58], [-1.72, 8.45, 7.09], [-1.72, 7.3, 8.84], [-3.44, 6.08, 8.89], [3.44, 9.73, 10.62], [-1.72, 8.51, 10.59], [-1.72, 7.3, 12.32], [-3.44, 6.08, 12.32], [3.44, 9.73, 14.04], [-1.72, 8.51, 14.04], [-1.72, 7.3, 15.76], [-3.44, 6.08, 15.76], [3.44, 9.73, 17.48], [-1.72, 8.51, 17.48], [-1.72, 7.3, 19.2], [-3.44, 6.08, 19.2], [-3.43, 4.86, 20.87], [-1.71, 8.54, 20.89], [-1.67, 7.31, 22.57], [-3.45, 6.21, 22.51], [3.39, 9.69, 23.94], [-1.71, 8.46, 24.34], [-3.44, 9.39, 7.58], [-1.72, 13.32, 7.09], [-1.72, 12.16, 8.84], [-3.44, 10.95, 8.89], [-3.44, 9.73, 10.62], [-1.72, 13.37, 10.59], [-1.72, 12.16, 12.32], [-3.44, 10.95, 12.32], [-3.44, 9.73, 14.04], [-1.72, 13.38, 14.04], [-1.72, 12.16, 15.76], [-3.44, 10.95, 15.76], [-3.44, 9.73, 17.48], [5.16, 3.65, 17.48], [-1.72, 12.16, 19.2], [-3.44, 10.95, 19.2], [-3.45, 9.74, 20.91], [-1.73, 13.37, 20.91], [-1.72, 12.13, 22.61], [-3.45, 10.94, 22.63], [-3.44, 9.6, 24.19], [-1.71, 13.28, 24.3], [-0.0, 14.26, 7.58], [1.72, 3.59, 7.09], [1.72, 2.43, 8.84], [0.0, 1.22, 8.89], [0.0, 14.59, 10.62], [1.72, 3.64, 10.59], [1.72, 2.43, 12.32], [0.0, 1.22, 12.32], [0.0, 14.59, 14.04], [1.72, 3.65, 14.04], [1.72, 2.43, 15.76], [0.0, 1.22, 15.76], [0.0, 14.59, 17.48], [1.72, 3.65, 17.48], [1.72, 2.43, 19.2], [0.0, 1.22, 19.2], [6.85, 4.88, 20.94], [1.71, 3.63, 20.92], [1.66, 2.38, 22.64], [-0.03, 1.18, 22.71], [-0.05, 14.57, 24.51], [1.66, 3.65, 24.26], [-0.0, 4.53, 7.58], [1.72, 8.45, 7.09], [1.72, 7.3, 8.84], [0.0, 6.08, 8.89], [0.0, 4.86, 10.62], [1.72, 8.51, 10.59], [1.72, 7.3, 12.32], [0.0, 6.08, 12.32], [0.0, 4.86, 14.04], [1.72, 8.51, 14.04], [1.72, 7.3, 15.76], [0.0, 6.08, 15.76], [0.0, 4.86, 17.48], [1.72, 8.51, 17.48], [1.72, 7.3, 19.2], [0.0, 6.08, 19.2], [0.01, 4.86, 20.92], [1.74, 8.51, 20.92], [1.75, 7.25, 22.62], [0.02, 6.11, 22.65], [-0.03, 4.9, 24.38], [1.8, 8.53, 24.34], [-0.0, 9.39, 7.58], [-5.16, 8.45, 7.09], [-5.16, 7.3, 8.84], [0.0, 10.95, 8.89], [0.0, 9.73, 10.62], [-5.16, 8.51, 10.59], [1.72, 12.16, 12.32], [0.0, 10.95, 12.32], [0.0, 9.73, 14.04], [-5.16, 8.51, 14.04], [1.72, 12.16, 15.76], [0.0, 10.95, 15.76], [0.0, 9.73, 17.48], [-5.16, 8.51, 17.48], [1.72, 12.16, 19.2], [0.0, 10.95, 19.2], [0.02, 9.73, 20.91], [-5.19, 8.55, 20.88], [1.67, 12.17, 22.54], [0.0, 10.93, 22.65], [0.05, 9.64, 24.3], [-5.16, 8.47, 24.3], [3.44, 4.53, 7.58], [-1.72, 3.59, 7.09], [-1.72, 2.43, 8.84], [3.44, 6.08, 8.89], [3.44, 4.86, 10.62], [-1.72, 3.64, 10.59], [-1.72, 2.43, 12.32], [3.44, 6.08, 12.32], [3.44, 4.86, 14.04], [-1.72, 3.65, 14.04], [5.16, 7.3, 15.76], [3.44, 6.08, 15.76], [3.44, 4.86, 17.48], [-1.72, 3.65, 17.48], [5.16, 7.3, 19.2], [3.44, 6.08, 19.2], [3.43, 4.85, 20.93], [-1.71, 3.64, 20.89], [5.14, 7.27, 22.61], [3.45, 6.05, 22.67], [3.44, 4.73, 24.35], [-1.81, 3.8, 24.13], [-3.39, 5.65, 37.77], [-1.26, 4.3, 37.68], [-1.27, 6.38, 37.71], [-0.87, 1.93, 37.32], [4.02, 6.02, 36.9], [3.88, 8.17, 36.52], [2.51, 10.21, 35.53], [-2.01, 5.59, 35.62], [-0.74, 3.7, 35.09], [5.12, 6.39, 34.97], [3.74, 8.46, 34.12], [-1.75, 6.77, 33.8], [-3.7, 5.87, 33.12], [3.8, 6.54, 33.17], [-1.58, 4.87, 32.77], [-1.03, 2.4, 32.77], [-1.62, 6.89, 31.33], [3.95, 8.02, 31.39], [-3.01, 5.22, 30.91], [4.18, 5.67, 31.01], [-1.16, 2.36, 30.36], [-1.22, 4.52, 29.97], [-2.72, 6.52, 29.05], [3.12, 9.24, 28.96], [4.41, 7.35, 28.63], [-0.03, 2.74, 28.52], [-1.5, 4.8, 27.56], [-3.44, 5.6, 27.05], [-2.03, 7.21, 26.36], [-1.41, 2.81, 26.73], [3.65, 8.47, 25.93], [4.1, 5.99, 26.35], [1.77, 2.0, 37.77], [-2.98, 10.38, 37.68], [-2.99, 12.46, 37.71], [-2.59, 8.01, 37.32], [-4.58, 7.24, 36.9], [-4.72, 9.39, 36.52], [0.79, 1.69, 35.53], [-3.73, 11.67, 35.62], [-2.46, 9.78, 35.09], [-3.48, 7.61, 34.97], [-4.86, 9.67, 34.12], [3.41, 3.12, 33.8], [1.45, 2.22, 33.12], [-4.8, 7.75, 33.17], [-3.29, 10.95, 32.77], [-2.75, 8.48, 32.77], [3.54, 3.25, 31.36], [-4.66, 9.22, 31.4], [2.17, 1.57, 30.95], [-4.42, 6.87, 30.95], [-2.87, 8.43, 30.4], [-2.94, 10.58, 29.98], [2.44, 2.87, 29.13], [-5.52, 10.42, 29.04], [-4.27, 8.5, 28.79], [-1.77, 8.8, 28.52], [-3.18, 10.91, 27.56], [1.7, 1.9, 27.22], [3.14, 3.57, 26.76], [-3.26, 8.87, 26.94], [-4.94, 9.81, 26.08], [-4.63, 7.24, 26.15], [0.05, 8.08, 37.77], [2.18, 6.73, 37.68], [2.17, 8.81, 37.71], [2.57, 4.36, 37.32], [0.58, 3.59, 36.9], [0.44, 5.74, 36.52], [-0.93, 7.78, 35.53], [1.43, 8.02, 35.62], [2.7, 6.13, 35.09], [1.68, 3.96, 34.97], [0.3, 6.02, 34.12], [1.69, 9.2, 33.8], [-0.27, 8.3, 33.12], [0.36, 4.1, 33.17], [1.86, 7.3, 32.77], [2.41, 4.84, 32.77], [1.81, 9.34, 31.32], [0.5, 5.58, 31.41], [0.45, 7.65, 30.95], [0.76, 3.23, 31.0], [2.25, 4.79, 30.36], [2.22, 6.96, 29.98], [0.74, 8.95, 29.1], [-0.33, 6.75, 29.06], [0.99, 4.88, 28.6], [3.42, 5.18, 28.59], [2.06, 7.39, 27.59], [-0.04, 8.04, 27.26], [1.42, 9.56, 26.41], [2.08, 5.43, 26.73], [0.12, 6.06, 26.48], [0.66, 3.62, 26.32], [5.21, 4.44, 37.77], [0.46, 12.81, 37.68], [-6.43, 10.03, 37.71], [0.85, 10.44, 37.32], [-1.14, 9.67, 36.9], [-1.28, 11.82, 36.52], [4.23, 4.13, 35.53], [-0.29, 14.1, 35.62], [0.98, 12.21, 35.09], [-0.04, 10.04, 34.97], [-1.42, 12.11, 34.12], [-0.03, 0.69, 33.8], [4.89, 4.65, 33.12], [-1.36, 10.18, 33.17], [0.14, 13.38, 32.77], [0.69, 10.92, 32.77], [0.11, 0.82, 31.37], [-1.21, 11.65, 31.39], [5.59, 4.0, 30.97], [-0.93, 9.31, 30.97], [0.54, 10.87, 30.26], [0.47, 13.01, 30.0], [5.88, 5.31, 29.17], [-2.05, 12.82, 29.04], [-0.77, 10.97, 28.5], [1.68, 11.19, 28.36], [0.32, 13.32, 27.6], [5.2, 4.37, 27.28], [-0.25, 1.03, 26.62], [0.25, 11.35, 26.58], [-1.64, 12.2, 26.24], [-1.17, 9.66, 26.26]], "largest_force_eV_per_A": 0.011}, "run_times": ["structure search with the learned potential PET-MAD and D3 (260 atoms): 528 s on 16 vCPUs (AMD EPYC).", "r²SCAN+rVV10 potentials and edges of a bulk crystal in our DFT code (2 atoms): 4 s on 16 vCPUs (AMD EPYC).", "HSE06 band edges of a bulk crystal in our DFT code (2 atoms): 6 s on 16 vCPUs (AMD EPYC).", "r²SCAN+rVV10 relaxation of a slab in our DFT code, 3 runs (128 to 260 atoms): 226 to 1,362 s each on 16 vCPUs (Intel Xeon).", "r²SCAN+rVV10 single point of a slab in our DFT code (260 atoms): 388 s on 60 vCPUs (AMD EPYC).", "r²SCAN+rVV10 single point of a slab in our DFT code, 2 runs (128 to 132 atoms): 212 to 307 s each on 16 vCPUs (Intel Xeon)."]}